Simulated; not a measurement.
{"property": "nucleation of a metal on a surface: a small cluster, flat against heaped", "metal": "Al", "atoms": 5, "substrate": "bare MgO(100)", "series": ["Al clusters on bare MgO(100), by the number of atoms", "Clusters of 5 atoms on bare MgO(100), by the metal", "Clusters of 5 Al atoms, by the substrate"], "slab": "The slab was cut from the bulk crystal, with 3 planes, of which the lowest is held. Its back is bare and relaxed. Its cell has 96 atoms.", "method": "Plane-wave PAW DFT, with a dipole correction, a 2×2 k-mesh shifted off Γ and 0.03 eV of Gaussian smearing, from which the energies are extrapolated to none. r²SCAN+rVV10 (cutoff 570 eV) chose the structures. PBEsol (510 eV) and rev-vdW-DF2 (510 eV) relaxed those again wherever they give a value, with no wider search. All are on r²SCAN+rVV10's lattice. In the DFT code each final energy had a search for lower electronic states with collinear spins, which doesn't try every magnetic order. There is no spin–orbit, zero-point or thermal term, and no vibrations were calculated. The free atom is in each method's lowest state, which needn't be the real atom's.", "search": "The learned potentials PET-MAD-S v1.6.0 and PET-OMat-S v1.0.0 (with D3) and a third one relaxed 470 random, grown and altered starts, and any that split or came within 4.3 Å of its periodic image was dropped. r²SCAN+rVV10 at 450 eV on a 1×1 k-mesh shifted off Γ began to relax 20 of their low structures, and went on with 4, of which 2 had the full settings. A potential also chose some of the relaxations' steps, but every structure here ends on DFT's own forces (at most 0.06 eV/Å, or 0.08 in the other relaxed methods).", "definitions": "A cluster is heaped if an atom sits on top of others, or stands over 1.2 Å above one and clearly further from the slab, so an upright one counts. Any other is called flat, and can be tilted, puckered or even three-dimensional. Either may be a saddle. One under which a bond of the slab has parted counts apart, as reacted. Reactions, alloying and defects weren't searched for. But for their difference, the energies are of the lower of flat and heaped, and a positive binding is a gain.", "known_errors": "This method missed our own marks against measurements. In r²SCAN+rVV10, dimers' binding on metals had a median error of 47% (0.09 eV; always guessing the measured median gives 34%), too strong in 6 of 14, with the right sign in 10 of 11 changes over 0.1 eV. Lone atoms' binding, nearly all on metals, had a median error of 26% (0.53 eV; always guessing the measured median gives 15%), too strong in 21 of 26, with the right sign in 48 of 62 changes over 0.1 eV. Whether the flat cluster of six is the lower gave the observed wetting in 50 of 59 pairs, and wrongly said 'wets' in 9 and 'does not wet' in 0, while guessing that metals alone are wetted gets 50. No nitride, silica or passivated face was among these. A search of twice the effort from another seed, on 25 random pairs of this sort, ended over 0.1 eV lower for 8 of 129 structures and as much higher for 1 (by at most 1.2 eV, or 11% of that one's binding against free atoms). It found 6 forms that the first hadn't, and missed 3. With a denser mesh (and a metal one layer thicker) or a wider sheet, the binding per atom of 12 clusters of four against free atoms moved by at most 0.09 eV (2%). Heaped less flat moved by at most 0.11 eV (10% of its mean size), but for one case whose new search missed the lowest heap, by 2.0 eV.", "doubts": ["Some of these results are doubtful; see the notes after them."], "energies_eV": {"heaped less flat, for the whole cluster (positive if flat is lower)": {"r²SCAN+rVV10": -0.34, "PBEsol": -0.43, "rev-vdW-DF2": -0.27}, "binding per atom, against lone adatoms": {"r²SCAN+rVV10": 1.15, "PBEsol": 1.28, "rev-vdW-DF2": 1.09}, "binding of the last atom, against a lone adatom": {"r²SCAN+rVV10": 1.11, "PBEsol": 1.26, "rev-vdW-DF2": 0.97}, "energy per atom over the bulk metal": {"r²SCAN+rVV10": 1.12, "PBEsol": 1.13, "rev-vdW-DF2": 1.01}, "binding per atom, against free atoms": {"r²SCAN+rVV10": 2.62, "PBEsol": 2.68, "rev-vdW-DF2": 2.33}, "binding against two clusters, of 3 and 2 atoms": {"r²SCAN+rVV10": 1.94, "PBEsol": 2.24, "rev-vdW-DF2": 1.87}}, "agreement_on_the_sign": {"heaped less flat, for the whole cluster (positive if flat is lower)": "all 3 methods agree", "binding per atom, against lone adatoms": "all 3 methods agree"}, "structures_in_r²SCAN+rVV10": {"surface_cell_ang": [[11.87, 0.0], [0.0, 11.87]], "flat": {"shape": "planar", "raised_atoms": 0, "distances_between_neighbours_ang": [2.71, 2.72, 2.72, 2.75, 2.77], "each_atom's_nearest_in_the_slab_ang": ["O 1.99", "O 1.96", "O 2.02", "O 2.02", "O 2.04"], "heights_over_the_clean_slab's_highest_atom_but_H_ang": [2.02, 1.93, 2.11, 2.03, 2.06], "largest_move_of_a_slab_atom_but_H_ang": 0.13, "bader_charge_e": 0.51, "atoms'_Hirshfeld_moments_muB": [0.3, 0.0, 0.2, 0.0, 0.1], "moment_of_the_cell_muB": 1.0, "highest_filled_and_lowest_empty_level_on_the_mesh_from_the_vacuum_eV": [-4.05, -3.15], "binding_within_the_cluster_lifted_off_and_frozen_eV": 8.0, "binding_of_that_frozen_cluster_to_the_slab_eV": 4.77, "distance_to_its_periodic_image_ang": 6.4, "atoms_from_its_middle_ang": ["Al 2.28 -1.71 -0.01", "Al -0.59 1.14 -0.10", "Al -3.36 1.17 0.08", "Al -0.44 -1.60 0.00", "Al 2.12 1.00 0.03"], "nearest_slab_atoms_ang": ["O -0.58 1.19 -2.06", "O 2.39 -1.79 -2.00", "O -3.51 1.17 -1.93", "O -0.57 -1.79 -2.01", "O 2.38 1.18 -1.98", "Mg 0.91 -0.30 -2.14", "Mg -2.05 2.77 -2.03", "Mg -2.11 -0.38 -2.08", "Mg 0.92 2.78 -2.02", "Mg 0.90 -3.39 -2.01", "Mg 3.98 -0.30 -2.00", "Mg 3.92 -3.32 -2.00", "Mg -5.06 -0.35 -1.99", "Mg -5.06 2.70 -2.01", "Mg -2.10 -3.33 -2.03", "Mg 3.91 2.70 -2.02"]}, "heaped": {"shape": "three-dimensional", "raised_atoms": 1, "distances_between_neighbours_ang": [2.56, 2.56, 2.67, 2.68, 2.86, 2.87, 2.87, 2.88], "each_atom's_nearest_in_the_slab_ang": ["O 2.01", "O 1.93", "Mg 3.76", "O 2.01", "O 1.92"], "heights_over_the_clean_slab's_highest_atom_but_H_ang": [2.06, 2.02, 3.69, 2.05, 2.02], "largest_move_of_a_slab_atom_but_H_ang": 0.14, "bader_charge_e": 0.48, "atoms'_Hirshfeld_moments_muB": [0.2, -0.2, 0.1, 0.2, 0.2], "moment_of_the_cell_muB": 1.0, "highest_filled_and_lowest_empty_level_on_the_mesh_from_the_vacuum_eV": [-4.07, -3.22], "binding_within_the_cluster_lifted_off_and_frozen_eV": 8.97, "binding_of_that_frozen_cluster_to_the_slab_eV": 4.13, "distance_to_its_periodic_image_ang": 9.0, "atoms_from_its_middle_ang": ["Al -1.50 -1.49 -0.31", "Al 1.37 -1.37 -0.35", "Al 0.01 0.01 1.33", "Al 1.50 1.50 -0.31", "Al -1.37 1.37 -0.35"], "nearest_slab_atoms_ang": ["O -1.49 1.49 -2.27", "O 1.49 -1.49 -2.27", "O 1.47 1.47 -2.32", "O -1.47 -1.47 -2.32", "Mg 0.00 0.00 -2.43", "Mg 3.02 3.02 -2.32", "Mg -3.02 -3.02 -2.32", "Mg -0.02 -3.10 -2.35", "Mg -3.10 -0.02 -2.35", "Mg 0.01 3.10 -2.35", "Mg 3.09 0.02 -2.36", "Mg 3.02 -3.02 -2.38", "Mg -3.02 3.02 -2.38"]}}, "lone_adatom": {"binding_against_the_free_atom_eV": {"r²SCAN+rVV10": 1.47, "PBEsol": 1.41, "rev-vdW-DF2": 1.24}, "in_r²SCAN+rVV10": {"each_atom's_nearest_in_the_slab_ang": ["O 1.88"], "heights_over_the_clean_slab's_highest_atom_but_H_ang": [2.07], "largest_move_of_a_slab_atom_but_H_ang": 0.19, "bader_charge_e": 0.16, "atoms'_Hirshfeld_moments_muB": [0.5], "moment_of_the_cell_muB": 1.0, "highest_filled_and_lowest_empty_level_on_the_mesh_from_the_vacuum_eV": [-3.02, -2.35]}}, "free_atom's_unpaired_electrons": {"r²SCAN+rVV10": 1.0, "PBEsol": 1.0, "rev-vdW-DF2": 1.0, "HSE06+D3(BJ)": 1.0}, "bulk_metal_cohesive_energy_eV": {"r²SCAN+rVV10": 3.74, "PBEsol": 3.81, "rev-vdW-DF2": 3.35}, "clean_slab_in_r²SCAN+rVV10": {"band_edges_from_the_vacuum_on_a_2x2_mesh_through_Gamma_eV": [-5.46, -1.36]}, "other_runs": "Those of the lone adatom, the clean slab and the other references are in this pair's record of two atoms, and each smaller cluster's in its own.", "notes_on_the_results": {"doubts": ["The program questioned the state or energy of the heaped cluster in r²SCAN+rVV10 (unconfirmed_state)."]}, "run_times": ["relaxations with a learned potential, and not DFT, 5 runs (101 atoms): 1 to 24 s each on one shared H100.", "search for a cluster's structures on the learned potential PET-MAD-S v1.6.0 (101 atoms): 354 s on 8 vCPUs (AMD EPYC).", "search for a cluster's structures on the learned potential PET-OMat-S v1.0.0 (101 atoms): 281 s on 8 vCPUs (AMD EPYC).", "r²SCAN+rVV10 points of a first look at a cluster, in the DFT code, 7 runs (101 atoms): 178 to 375 s each on 8 vCPUs (AMD EPYC, AMD EPYC 9755, Intel Xeon).", "r²SCAN+rVV10 points of a first look at a cluster (first steps chosen on PET-OMat-S v1.0.0, corrected to them), in the DFT code, 7 runs (101 atoms): 180 to 559 s each on 8 vCPUs (AMD EPYC, Intel Xeon).", "r²SCAN+rVV10 points of a first look at a cluster (first steps chosen on PET-MAD-S v1.6.0, corrected to them), in the DFT code, 6 runs (101 atoms): 181 to 411 s each on 8 vCPUs (AMD EPYC, Intel Xeon).", "r²SCAN+rVV10 points that relax a cluster (first steps chosen on PET-MAD-S v1.6.0, corrected to them), in the DFT code, 3 runs (101 atoms): 319 to 1,100 s each on 8 vCPUs (AMD EPYC).", "r²SCAN+rVV10 points that relax a cluster (first steps chosen on PET-OMat-S v1.0.0, corrected to them), in the DFT code (101 atoms): 797 s on 8 vCPUs (Intel Xeon).", "r²SCAN+rVV10 points that relax a cluster, with the search for lower states (first steps chosen on PET-MAD-S v1.6.0, corrected to them), in the DFT code (101 atoms): 559 s on 16 vCPUs (AMD EPYC 9755).", "r²SCAN+rVV10 points that relax a cluster, with the search for lower states (first steps chosen on PET-OMat-S v1.0.0, corrected to them), in the DFT code (101 atoms): 1,336 s on 16 vCPUs (AMD EPYC).", "PBEsol points that relax a cluster, with the search for lower states (first steps chosen on PET-MAD-S v1.6.0, corrected to them), in the DFT code (101 atoms): 169 s on 16 vCPUs (AMD EPYC).", "rev-vdW-DF2 points that relax a cluster, with the search for lower states (first steps chosen on PET-MAD-S v1.6.0, corrected to them), in the DFT code (101 atoms): 448 s on 16 vCPUs (AMD EPYC 9755).", "r²SCAN+rVV10 single points of a cluster lifted off its slab, with the search for lower states, in the DFT code, 2 runs (5 atoms): 173 to 374 s each on 8 vCPUs (AMD EPYC, Intel Xeon).", "PBEsol points that relax a cluster, with the search for lower states (first steps chosen on PET-OMat-S v1.0.0, corrected to them), in the DFT code (101 atoms): 277 s on 16 vCPUs (AMD EPYC).", "rev-vdW-DF2 points that relax a cluster, with the search for lower states (first steps chosen on PET-OMat-S v1.0.0, corrected to them), in the DFT code (101 atoms): 551 s on 16 vCPUs (AMD EPYC 9755)."]}